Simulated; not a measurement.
{"series": "Adsorption of SiH2I2 on bixbyite Y₂O₃(111)", "what_changes": "how the surface is ended", "about": "These values are gathered from the members' own records, and the series may have further members that aren't given here. A pair of members is compared in the methods that have both. The methods disagree on it if two put it in opposite orders, each by more than any stated margin, and it's otherwise too close to tell if one is within that margin. Signs are counted likewise. A percentage is null where the mean size is within the margin. Agreement between methods doesn't show that they're right.", "quantities": [{"quantity": "adsorption energy, in eV", "methods_and_checks": ["Plane-wave PAW DFT, with one adsorbate in a periodic slab's cell. A learned potential proposed the poses, r²SCAN+rVV10 relaxed the best, and the other functionals took its lowest structure, which they relaxed again on metals and left as it was elsewhere, so another form may be lower in them. Each value is for the lowest structure found in which the adsorbate stays whole, counted from the clean slab and the free adsorbate, and is negative for binding. A member that reacted in every start, or in effect in its lowest structure, is missing. Reactions weren't searched for and no barrier was calculated, so a member with no remark on a lower product may be only metastable too. Members can also differ in their cell, as each one's coverage shows, and unlike surfaces in their slab's thickness and in how fully they're ended."], "members": [{"member": "bare bixbyite Y₂O₃(111)", "note": "0.5 per nm²; I bonded to the surface's Y at 3.47 Å; the search also met a lower product of a reaction, at -4.40 eV in r²SCAN+rVV10; its class is unchecked against measurements", "r²SCAN+rVV10": -0.95, "rev-vdW-DF2": -0.82, "RPBE-D3": -0.8, "HSE06-D3": -1.25, "ωB97M-V": -1.03}, {"member": "fluorinated bixbyite Y₂O₃(111), with 3.1 bridging F per nm²", "note": "0.5 per nm²; Si bonded to the surface's O at 1.70 Å; the search also met a lower product of a reaction, at -3.36 eV in r²SCAN+rVV10; its class is unchecked against measurements", "r²SCAN+rVV10": -1.58, "rev-vdW-DF2": -1.22, "RPBE-D3": -1.06, "HSE06-D3": -1.91, "ωB97M-V": -1.55}, {"member": "hydroxylated bixbyite Y₂O₃(111), with 3.1 bridging OH per nm²", "note": "0.5 per nm²; Si bonded to the surface's O at 1.69 Å; the search also met a lower product of a reaction, at -5.05 eV in r²SCAN+rVV10; its class is unchecked against measurements", "r²SCAN+rVV10": -1.93, "rev-vdW-DF2": -1.57, "RPBE-D3": -1.46, "HSE06-D3": -2.29, "ωB97M-V": -1.89}], "agreement": {"margin": 0.05, "all methods": {"on_each_member's_sign": {"agree": 3, "disagree": 0}, "on_each_pair's_order": {"agree": 3, "disagree": 0}}, "rev-vdW-DF2 against r²SCAN+rVV10": {"on_each_member's_sign": {"agree": 3, "disagree": 0}, "on_each_pair's_order": {"agree": 3, "disagree": 0}, "mean_difference": 0.283, "mean_absolute_difference_as_percent_of_the_mean_size": 19.1, "mean_absolute_difference_in_changes_between_members_as_percent_of_their_mean_size": 23.5}, "RPBE-D3 against r²SCAN+rVV10": {"on_each_member's_sign": {"agree": 3, "disagree": 0}, "on_each_pair's_order": {"agree": 3, "disagree": 0}, "mean_difference": 0.38, "mean_absolute_difference_as_percent_of_the_mean_size": 25.6, "mean_absolute_difference_in_changes_between_members_as_percent_of_their_mean_size": 37.8}, "HSE06-D3 against r²SCAN+rVV10": {"on_each_member's_sign": {"agree": 3, "disagree": 0}, "on_each_pair's_order": {"agree": 3, "disagree": 0}, "mean_difference": -0.33, "mean_absolute_difference_as_percent_of_the_mean_size": 22.2, "mean_absolute_difference_in_changes_between_members_as_percent_of_their_mean_size": 6.1}, "ωB97M-V against r²SCAN+rVV10": {"on_each_member's_sign": {"agree": 3, "disagree": 0}, "on_each_pair's_order": {"agree": 3, "disagree": 0}, "mean_difference": -0.00333, "mean_absolute_difference_as_percent_of_the_mean_size": 3.4, "mean_absolute_difference_in_changes_between_members_as_percent_of_their_mean_size": 12.2}}}]}